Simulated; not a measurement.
{"subject": "Diffusion of F as an interstitial along the Σ3 (112)[1-10] symmetric tilt boundary of IrAl (CsCl type)", "series": ["Interstitials diffusing along the Σ3 (112)[1-10] symmetric tilt boundary of IrAl (CsCl type), in which the moving element changes", "Diffusion of F as an interstitial along grain boundaries of IrAl (CsCl type), in which the boundary changes"], "method": "Plane-wave PAW r²SCAN, at a cutoff of 570 eV, with no spin–orbit coupling, zero-point energy, tunnelling or entropy. The periodic cell has 160 sites and one defect, 9.9 Å from its images. Its size is fixed, as are the atoms at its second boundary, 12.4 Å away. The perfect crystal's cell has 128 sites, and meshes that are about as dense. The perfect crystal's lowest form was also relaxed in r²SCAN in a cell of 432 sites. That changes its lowest energy by -0.21 eV in r²SCAN, and the segregation energies count from there. PBEsol and RPBE take r²SCAN's change. The perfect crystal's barriers are still the smaller cell's. A learned potential proposed the defect's forms and the hops between them, some of several atoms at once, within about 4.5 Å of the boundary. An optimiser of ours then relaxed on r²SCAN's forces the forms that might be lowest, and the forms and saddles of the lowest routes, aiming at 0.03 eV/Å, on 4 k-points and with a Gaussian smearing of 0.25 eV. Those runs had no spin. Hops in which atoms pass from site to site in a ring round the cell, or that take an antisite about half its width from the rest of the defect, were left out. Each relaxed hop was traced from end to end, in steps that move no atom by more than about 1 Å, so a short one may have no points but its ends and its top. No frequencies were calculated. Each energy is a single point on 27 k-points, with a search for lower electronic states, extrapolated from a smearing of 0.15 eV. There the program solves a few k-points and interpolates to the rest, and the search's trials take a coarser mesh. The other methods are such single points on r²SCAN's deciding structures, on 27 k-points, scaled to their own volume of IrAl: PBEsol (510 eV, lengths × 0.9984) and RPBE (510 eV, lengths × 1.0128). Lengths, charges and moments are r²SCAN's. A route is a chain of hops that carries F on without end, at least partly along the named direction, and its migration barrier is its highest point over that defect's lowest form. Each migration barrier counts from the lowest state in its own cell, so where the boundary binds the mover it can have a higher one than the crystal and still carry more.", "known_errors": "In random cases without a gap, a second search, twice as hard and on another potential, changed the easiest direction's value by 0.03 eV on average (2% of the mean value), and by over 0.1 eV in 4 of 32, and the other direction's by 0.02 eV on average (1% of the mean value), and by over 0.1 eV in 3 of 32. In tests, mostly of metals' grain boundaries, a new search in a cell of about twice the area changed the easiest direction's value by 0.15 eV on average (8% of the mean value), and by over 0.1 eV in 7 of 12, and the other direction's by 0.13 eV on average (6% of the mean value), and by over 0.1 eV in 3 of 11. One ordered boundary or interface at 0 K isn't a real one, which is more disordered and has many routes. Perfect IrAl is barely stable against vacancies, and in r²SCAN slightly unstable. ", "lab_check": "Too few measurements could be compared to pass or fail our migration barriers in conducting compounds. The mean error of r²SCAN was 1.56 eV for 3 loosely measured activation energies of guests in films of TiN (205% of their size, with all of ours too high). Such measurements disagree widely, and a film may have open gaps between its grains.", "clean_boundary": {"method": "r²SCAN", "crystal": "CsCl type", "sigma": 3, "disorientation_deg": 60.0, "energy_J_m2": 0.603, "excess_volume_A": 0.17, "work_of_separation_J_m2": 4.16, "roomiest_hole_radius_A": 1.9, "roomiest_hole_radius_in_the_bulk_A": 1.67, "repeat_in_coincidence_cells": 1, "found_by": "A search of 1,282 trials on interatomic potentials, ranked by the learned PET-MAD, varied the grains' slide, the boundary's number of atoms and its repeat, at the crystal's composition. r²SCAN relaxed the lowest candidates, and this is the lowest of those that ended soundly, or the simplest that ties with it."}, "in_the_perfect_crystal": [{"defect": "F as an interstitial", "searched": {"PET-MAD": {"starts": 23, "forms": 2, "paths": 30}, "r²SCAN": {"forms": 2, "paths": 2, "further_tops_looked_at": 1}}, "forms": [{"form": "A", "F": {"neighbours_A": {"Al": [1.78, 1.78]}, "next_atom_beyond_those_A": 2.22, "Voronoi_volume_A3": 9.9, "Bader_charge_e": -0.99}, "over_the_lowest_form_eV": {"r²SCAN": 0.0}}, {"form": "B", "F": {"neighbours_A": {"Al": [1.76, 1.76]}, "next_atom_beyond_those_A": 2.35, "Voronoi_volume_A3": 9.9, "Bader_charge_e": -1.01}, "over_the_lowest_form_eV": {"r²SCAN": 0.01}}], "main_hops": [{"hop": 1, "between_forms": ["A", "A"], "atoms_that_move_A": [["F", 0.74]], "F_at_the_top": {"neighbours_A": {"Al": [1.76, 1.76]}, "next_atom_beyond_those_A": 2.37, "Voronoi_volume_A3": 9.9, "Bader_charge_e": -1.01}, "top_over_its_two_ends_eV": {"r²SCAN": [0.01, 0.01]}, "top_over_the_lowest_form_eV": {"r²SCAN": 0.01}}, {"hop": 2, "between_forms": ["A", "A"], "atoms_that_move_A": [["F", 1.59]], "F_at_the_top": {"neighbours_A": {"Al": [1.74, 2.29, 2.3], "Ir": [2.05, 2.05]}, "next_atom_beyond_those_A": 2.8, "Voronoi_volume_A3": 9.9, "Bader_charge_e": -0.94}, "top_over_its_two_ends_eV": {"r²SCAN": [0.49, 0.49]}, "top_over_the_lowest_form_eV": {"r²SCAN": 0.49}}], "lowest_route_in_any_direction": {"hops_in_a_repeat": 3, "repeat_A": 2.99, "highest_hop": 2, "migration_barrier_eV": {"r²SCAN": 0.49, "PBEsol": 0.39, "RPBE": 0.4}}}], "at_the_boundary": [{"defect": "F as an interstitial", "searched": {"PET-MAD": {"starts": 80, "forms": 20, "paths": 72}, "r²SCAN": {"forms": 5, "paths": 10, "further_tops_looked_at": 1}}, "forms": [{"form": "A", "F": {"height_A": 0.0, "neighbours_A": {"Al": [1.74, 1.74]}, "next_atom_beyond_those_A": 2.12, "Voronoi_volume_A3": 10.4, "Bader_charge_e": -1.05}, "over_the_lowest_form_eV": {"r²SCAN": 0.0}}, {"form": "B", "F": {"height_A": 1.24, "neighbours_A": {"Al": [1.82, 1.86], "Ir": [2.12, 2.19]}, "next_atom_beyond_those_A": 2.75, "Voronoi_volume_A3": 10.5, "Bader_charge_e": -0.96}, "over_the_lowest_form_eV": {"r²SCAN": 1.38}}, {"form": "C", "F": {"height_A": 0.0, "neighbours_A": {"Al": [1.7]}, "next_atom_beyond_those_A": 2.16, "Voronoi_volume_A3": 11.6, "Bader_charge_e": -0.88}, "over_the_lowest_form_eV": {"r²SCAN": 1.48}}, {"form": "D", "F": {"height_A": 1.04, "neighbours_A": {"Al": [1.8, 1.86], "Ir": [2.15, 2.2]}, "next_atom_beyond_those_A": 2.66, "Voronoi_volume_A3": 10.3, "Bader_charge_e": -0.97}, "over_the_lowest_form_eV": {"r²SCAN": 1.85}}], "main_hops": [{"hop": 1, "between_forms": ["A", "A"], "atoms_that_move_A": [["F", 1.19]], "F_at_the_top": {"height_A": 0.0, "neighbours_A": {"Al": [1.69, 1.69]}, "next_atom_beyond_those_A": 2.51, "Voronoi_volume_A3": 10.5, "Bader_charge_e": -1.05}, "top_over_its_two_ends_eV": {"r²SCAN": [0.09, 0.09]}, "top_over_the_lowest_form_eV": {"r²SCAN": 0.09}}, {"hop": 2, "between_forms": ["A", "C"], "atoms_that_move_A": [["F", 2.26]], "F_at_the_top": {"height_A": 0.0, "neighbours_A": {"Al": [1.7]}, "next_atom_beyond_those_A": 2.13, "Voronoi_volume_A3": 11.6, "Bader_charge_e": -0.9}, "top_over_its_two_ends_eV": {"r²SCAN": [1.64, 0.16]}, "top_over_the_lowest_form_eV": {"r²SCAN": 1.64}}, {"hop": 3, "between_forms": ["A", "A"], "atoms_that_move_A": [["F", 3.04]], "F_at_the_top": {"height_A": 0.71, "neighbours_A": {"Al": [1.69]}, "next_atom_beyond_those_A": 2.17, "Voronoi_volume_A3": 10.9, "Bader_charge_e": -0.95}, "top_over_its_two_ends_eV": {"r²SCAN": [1.72, 1.72]}, "top_over_the_lowest_form_eV": {"r²SCAN": 1.72}}, {"hop": 4, "between_forms": ["B", "D"], "atoms_that_move_A": [["F", 1.27]], "F_at_the_top": {"height_A": 1.15, "neighbours_A": {"Al": [1.76, 2.16, 2.46], "Ir": [2.06, 2.14]}, "next_atom_beyond_those_A": 2.87, "Voronoi_volume_A3": 10.4, "Bader_charge_e": -0.94}, "top_over_its_two_ends_eV": {"r²SCAN": [0.56, 0.09]}, "top_over_the_lowest_form_eV": {"r²SCAN": 1.94}}, {"hop": 5, "between_forms": ["C", "D"], "atoms_that_move_A": [["F", 1.67]], "F_at_the_top": {"height_A": 0.63, "neighbours_A": {"Al": [1.74, 2.14], "Ir": [2.1, 2.19]}, "next_atom_beyond_those_A": 2.67, "Voronoi_volume_A3": 10.8, "Bader_charge_e": -0.94}, "top_over_its_two_ends_eV": {"r²SCAN": [0.54, 0.18]}, "top_over_the_lowest_form_eV": {"r²SCAN": 2.03}}], "lowest_route_along_[1-10]": {"hops_in_a_repeat": 2, "repeat_A": {"[1-10]": 4.23, "[11-1]": 0.0}, "highest_hop": 3, "migration_barrier_eV": {"r²SCAN": 1.72, "PBEsol": 1.56, "RPBE": 1.48}}, "lowest_route_along_[11-1]": {"hops_in_a_repeat": 5, "repeat_A": {"[1-10]": 0.0, "[11-1]": 5.18}, "highest_hop": 5, "migration_barrier_eV": {"r²SCAN": 2.03, "PBEsol": 1.93, "RPBE": 1.82}}}], "result": {"in the perfect crystal": {"migration_barrier_eV": {"r²SCAN": 0.49, "PBEsol": 0.39, "RPBE": 0.4}}, "along [1-10]": {"migration_barrier_eV": {"r²SCAN": 1.72, "PBEsol": 1.56, "RPBE": 1.48}}, "along [11-1]": {"migration_barrier_eV": {"r²SCAN": 2.03, "PBEsol": 1.93, "RPBE": 1.82}}, "segregation_energy_eV_negative_if_bound": {"r²SCAN": -2.21, "PBEsol": -2.04, "RPBE": -1.95}, "easiest_top_over_the_lowest_state_in_the_perfect_crystal_eV": {"r²SCAN": -0.49, "PBEsol": -0.48, "RPBE": -0.46}, "easiest_direction_less_the_perfect_crystal_eV": {"r²SCAN": 1.23, "PBEsol": 1.17, "RPBE": 1.08}, "agreement": "The methods agree on the sign. In r²SCAN, PBEsol and RPBE the migration barrier is higher along the boundary. They span 0.15 eV, or 12% of the largest.", "with_the_segregation_energy_counted": {"about": "That difference plus the segregation energy is the change in the activation energy of the flux that this defect carries, while it's dilute and in equilibrium with the perfect crystal. A strongly bound one soon fills its sites, and then gains less. Another defect may carry more.", "easiest_direction_less_the_perfect_crystal_eV": {"r²SCAN": -0.98, "PBEsol": -0.87, "RPBE": -0.87}, "agreement": "The methods agree on the sign. In r²SCAN, PBEsol and RPBE that flux has a lower activation energy along the boundary. They span 0.11 eV, or 11% of the largest."}, "log10_rates": {"about": "The common logarithm of (kT/h) exp(−E/kT), per second, with that migration barrier as E. The prefactor is assumed, and entropies and correlation are left out, so it may be off by a few powers of ten. It's for a defect that is already there.", "at_100_C": {"easiest direction": {"r²SCAN": -10.3, "PBEsol": -8.2, "RPBE": -7.1, "spread": 3.2}, "perfect crystal": {"r²SCAN": 6.3, "PBEsol": 7.6, "RPBE": 7.5, "spread": 1.3}}, "at_400_C": {"easiest direction": {"r²SCAN": 0.3, "PBEsol": 1.5, "RPBE": 2.1, "spread": 1.8}, "perfect crystal": {"r²SCAN": 9.5, "PBEsol": 10.2, "RPBE": 10.2, "spread": 0.7}}}}, "structures": {"of": "F as an interstitial, at the boundary, relaxed in r²SCAN", "cell_A": [[8.4672, 5.1851, 0.0], [-8.4672, 5.1851, 0.0], [0.0, 0.0, 24.7844]], "boundary_at_z_A": 12.39, "symbols": "Al Ir Al Ir Ir Al Al Ir Al Ir Ir Al Al Ir Al Ir Ir Al Al Ir Al Ir Ir Al Al Ir Al Ir Al Ir Al Ir Ir Al Ir Al Ir Al Ir Al Al Ir Al Ir Al Ir Al Ir Al Ir Al Ir Ir Al Ir Al Ir Al Al Ir Al Ir Al Ir Al Ir Ir Al Ir Al Ir Al Ir Al Al Ir Al Ir Al Ir Al Ir Al Ir Al Ir Ir Al Ir Al Ir Al Al Ir Al Ir Al Ir Al Ir Ir Al Ir Al Ir Al Ir Al Al Ir Al Ir Al Ir Al Ir Al Ir Al Ir Ir Al Ir Al Ir Al Al Ir Al Ir Al Ir Al Ir Ir Al Ir Al Ir Al Ir Al Al Ir Al Ir Al Ir Al Ir Al Ir Al Ir Ir Al Ir Al Ir Al F", "lowest_form_A": [[-2.12, 9.56, 0.0], [-2.12, 6.96, 0.0], [-4.23, 6.09, 1.33], [-4.23, 8.66, 1.37], [-4.23, 8.66, 23.42], [-4.23, 6.09, 23.45], [2.12, 4.37, 0.0], [2.12, 1.78, 0.0], [0.0, 0.9, 1.33], [0.0, 3.48, 1.37], [0.0, 3.48, 23.42], [0.0, 0.9, 23.45], [2.12, 9.56, 0.0], [2.12, 6.96, 0.0], [0.0, 6.09, 1.33], [0.0, 8.66, 1.37], [0.0, 8.66, 23.42], [0.0, 6.09, 23.45], [6.35, 9.56, 0.0], [6.35, 6.96, 0.0], [4.23, 6.09, 1.33], [4.23, 8.66, 1.37], [4.23, 8.66, 23.42], [4.23, 6.09, 23.45], [-2.12, 7.79, 2.49], [-2.12, 5.2, 2.52], [-4.23, 9.52, 3.74], [-4.23, 6.92, 3.77], [-2.12, 6.05, 4.96], [-2.12, 8.65, 4.96], [-4.23, 7.78, 6.18], [-4.23, 5.18, 6.18], [-2.12, 6.91, 7.38], [-2.12, 9.5, 7.41], [-4.23, 8.63, 8.6], [-4.22, 6.03, 8.63], [-2.12, 10.34, 9.85], [-2.11, 7.76, 9.88], [-4.23, 6.88, 11.02], [-4.22, 9.47, 11.05], [-2.18, 6.02, 12.39], [-2.11, 8.59, 12.39], [-4.22, 9.47, 13.73], [-4.23, 6.88, 13.77], [-2.11, 7.76, 14.9], [-2.12, 10.34, 14.94], [-4.22, 6.03, 16.15], [-4.23, 8.63, 16.19], [-2.12, 9.5, 17.38], [-2.12, 6.91, 17.4], [-4.23, 7.78, 18.6], [-4.23, 5.18, 18.6], [-2.12, 8.65, 19.83], [-2.12, 6.05, 19.83], [-4.23, 6.92, 21.02], [-4.23, 9.52, 21.05], [-2.12, 5.2, 22.27], [-2.12, 7.79, 22.3], [2.12, 2.6, 2.49], [2.12, 0.02, 2.52], [-0.0, 4.33, 3.74], [0.0, 1.73, 3.76], [2.12, 0.86, 4.96], [2.12, 3.46, 4.96], [0.0, 2.58, 6.16], [0.0, 0.0, 6.18], [2.12, 1.72, 7.4], [2.12, 4.32, 7.41], [-0.0, 3.43, 8.56], [-0.0, 0.84, 8.63], [2.13, 5.16, 9.84], [2.13, 2.56, 9.88], [-0.0, 1.69, 11.01], [0.14, 4.2, 10.87], [2.1, 0.8, 12.39], [2.25, 3.36, 12.39], [0.14, 4.2, 13.92], [-0.0, 1.69, 13.78], [2.13, 2.56, 14.9], [2.13, 5.16, 14.95], [-0.0, 0.84, 16.16], [-0.0, 3.43, 16.23], [2.12, 4.32, 17.38], [2.12, 1.72, 17.39], [0.0, 2.58, 18.62], [0.0, 0.0, 18.61], [2.12, 3.46, 19.82], [2.12, 0.86, 19.83], [0.0, 1.74, 21.02], [-0.0, 4.33, 21.04], [2.12, 0.02, 22.27], [2.12, 2.6, 22.3], [2.12, 7.78, 2.49], [2.12, 5.2, 2.52], [-0.0, 9.52, 3.74], [0.0, 6.92, 3.77], [2.12, 6.05, 4.96], [2.12, 8.64, 4.97], [0.0, 7.78, 6.18], [-0.0, 5.18, 6.18], [2.12, 6.9, 7.4], [2.12, 9.5, 7.41], [-0.0, 8.64, 8.58], [-0.01, 6.04, 8.64], [2.12, 10.34, 9.84], [2.11, 7.77, 9.88], [0.01, 6.96, 11.01], [-0.0, 9.48, 11.04], [2.11, 5.99, 12.39], [2.05, 8.6, 12.39], [-0.0, 9.48, 13.74], [0.01, 6.96, 13.77], [2.11, 7.77, 14.91], [2.12, 10.34, 14.94], [-0.01, 6.05, 16.14], [-0.0, 8.64, 16.21], [2.12, 9.5, 17.38], [2.12, 6.9, 17.39], [0.0, 7.78, 18.6], [-0.0, 5.18, 18.6], [2.12, 8.64, 19.82], [2.12, 6.05, 19.83], [0.0, 6.92, 21.02], [0.0, 9.52, 21.05], [2.12, 5.2, 22.27], [2.12, 7.78, 22.3], [6.35, 7.79, 2.49], [6.35, 5.2, 2.52], [4.23, 9.52, 3.74], [4.23, 6.92, 3.77], [6.35, 6.05, 4.96], [6.35, 8.64, 4.97], [4.23, 7.77, 6.19], [4.23, 5.18, 6.18], [6.35, 6.91, 7.4], [6.34, 9.51, 7.42], [4.23, 8.62, 8.6], [4.24, 6.04, 8.63], [6.35, 10.35, 9.86], [6.33, 7.77, 9.92], [4.17, 6.85, 11.01], [4.18, 9.48, 11.04], [6.36, 5.95, 12.39], [5.95, 8.39, 12.39], [4.18, 9.48, 13.74], [4.17, 6.85, 13.78], [6.34, 7.77, 14.87], [6.35, 10.35, 14.93], [4.24, 6.04, 16.16], [4.23, 8.62, 16.19], [6.34, 9.51, 17.37], [6.35, 6.91, 17.38], [4.23, 7.77, 18.6], [4.24, 5.18, 18.6], [6.35, 8.65, 19.82], [6.35, 6.05, 19.83], [4.23, 6.92, 21.01], [4.23, 9.52, 21.04], [6.35, 5.2, 22.27], [6.35, 7.79, 22.3], [-0.6, 4.61, 12.39]], "top_of_the_easiest_route_A": [[-2.12, 9.56, 0.0], [-2.12, 6.96, 0.0], [-4.23, 6.09, 1.33], [-4.23, 8.66, 1.37], [-4.23, 8.66, 23.42], [-4.23, 6.09, 23.45], [2.12, 4.37, 0.0], [2.12, 1.78, 0.0], [0.0, 0.9, 1.33], [0.0, 3.48, 1.37], [0.0, 3.48, 23.42], [0.0, 0.9, 23.45], [2.12, 9.56, 0.0], [2.12, 6.96, 0.0], [0.0, 6.09, 1.33], [0.0, 8.66, 1.37], [0.0, 8.66, 23.42], [0.0, 6.09, 23.45], [6.35, 9.56, 0.0], [6.35, 6.96, 0.0], [4.23, 6.09, 1.33], [4.23, 8.66, 1.37], [4.23, 8.66, 23.42], [4.23, 6.09, 23.45], [-2.12, 7.8, 2.48], [-2.12, 5.21, 2.51], [-4.23, 9.54, 3.73], [-4.24, 6.94, 3.76], [-2.12, 6.08, 4.93], [-2.12, 8.69, 4.94], [-4.23, 7.81, 6.17], [-4.24, 5.21, 6.16], [-2.12, 6.98, 7.31], [-2.12, 9.53, 7.4], [-4.23, 8.67, 8.59], [-4.26, 6.09, 8.6], [-2.12, 10.38, 9.85], [-2.12, 7.79, 9.88], [-4.27, 6.91, 11.0], [-4.24, 9.5, 11.06], [-2.11, 6.3, 12.74], [-2.13, 8.65, 12.38], [-4.25, 9.43, 13.75], [-4.26, 6.85, 13.79], [-2.12, 7.75, 14.97], [-2.12, 10.29, 14.96], [-4.23, 6.0, 16.17], [-4.24, 8.59, 16.2], [-2.12, 9.47, 17.39], [-2.12, 6.88, 17.41], [-4.24, 7.75, 18.61], [-4.23, 5.16, 18.62], [-2.12, 8.62, 19.83], [-2.12, 6.03, 19.84], [-4.23, 6.91, 21.02], [-4.24, 9.5, 21.05], [-2.12, 5.19, 22.27], [-2.12, 7.78, 22.3], [2.12, 2.61, 2.48], [2.11, 0.02, 2.51], [0.0, 4.35, 3.73], [0.0, 1.75, 3.76], [2.11, 0.89, 4.95], [2.12, 3.48, 4.96], [0.0, 2.62, 6.18], [0.0, 0.03, 6.18], [2.11, 1.75, 7.39], [2.12, 4.35, 7.41], [0.02, 3.48, 8.58], [-0.01, 0.9, 8.64], [2.15, 5.2, 9.85], [2.12, 2.61, 9.89], [-0.01, 1.75, 11.03], [0.09, 4.32, 11.01], [2.1, 0.81, 12.4], [2.11, 3.41, 12.42], [-0.0, 4.21, 13.75], [0.03, 1.63, 13.81], [2.1, 2.55, 14.91], [2.1, 5.12, 14.95], [0.01, 0.8, 16.17], [0.0, 3.41, 16.21], [2.12, 4.29, 17.38], [2.12, 1.69, 17.4], [0.0, 2.56, 18.62], [0.0, -0.03, 18.61], [2.12, 3.44, 19.83], [2.12, 0.84, 19.84], [0.0, 1.72, 21.02], [0.0, 4.32, 21.05], [2.12, 0.01, 22.27], [2.12, 2.59, 22.3], [2.12, 7.8, 2.48], [2.12, 5.21, 2.51], [-0.0, 9.54, 3.73], [0.0, 6.94, 3.76], [2.12, 6.07, 4.95], [2.11, 8.67, 4.96], [0.0, 7.81, 6.17], [0.01, 5.21, 6.16], [2.12, 6.94, 7.39], [2.11, 9.53, 7.41], [0.0, 8.67, 8.59], [0.04, 6.09, 8.59], [2.09, 10.38, 9.85], [2.12, 7.79, 9.89], [0.04, 6.91, 10.99], [0.0, 9.5, 11.06], [2.13, 6.0, 12.4], [2.11, 8.6, 12.42], [0.01, 9.43, 13.75], [0.03, 6.85, 13.79], [2.13, 7.74, 14.91], [2.13, 10.31, 14.95], [0.0, 6.0, 16.17], [0.01, 8.59, 16.2], [2.12, 9.47, 17.38], [2.12, 6.88, 17.4], [0.0, 7.75, 18.61], [0.0, 5.16, 18.62], [2.12, 8.63, 19.83], [2.12, 6.03, 19.84], [0.0, 6.91, 21.02], [0.0, 9.5, 21.05], [2.12, 5.19, 22.27], [2.12, 7.78, 22.3], [6.35, 7.79, 2.48], [6.35, 5.21, 2.51], [4.23, 9.53, 3.73], [4.23, 6.94, 3.76], [6.35, 6.07, 4.95], [6.35, 8.66, 4.94], [4.23, 7.8, 6.18], [4.23, 5.22, 6.18], [6.35, 6.94, 7.39], [6.35, 9.52, 7.32], [4.22, 8.66, 8.58], [4.24, 6.08, 8.64], [6.36, 10.47, 9.52], [6.35, 7.82, 9.89], [4.24, 6.94, 11.03], [4.15, 9.5, 11.02], [6.35, 5.9, 12.4], [6.34, 8.22, 12.64], [4.23, 9.4, 13.75], [4.2, 6.82, 13.81], [6.35, 7.68, 15.01], [6.35, 10.29, 14.98], [4.22, 5.99, 16.17], [4.23, 8.59, 16.21], [6.35, 9.47, 17.41], [6.35, 6.87, 17.42], [4.23, 7.75, 18.62], [4.23, 5.16, 18.61], [6.35, 8.62, 19.83], [6.35, 6.02, 19.85], [4.23, 6.9, 21.02], [4.23, 9.5, 21.05], [6.35, 5.19, 22.27], [6.35, 7.78, 22.3], [-2.12, 4.98, 11.68]]}, "run_times": ["search for forms and paths on the learned potential PET-MAD (161 atoms): 1,299 s on 16 vCPUs (AMD EPYC).", "r²SCAN relaxations of forms, paths and saddles in the DFT code, 24 runs (129 to 161 atoms): 239 to 4,705 s each on 8 vCPUs (AMD EPYC, Intel Xeon).", "search for forms and paths on the learned potential PET-MAD, 14 runs (129 to 161 atoms): 3 to 777 s each on 8 vCPUs (AMD EPYC, Intel Xeon).", "r²SCAN single point, with a search for lower electronic states, in the DFT code, 12 runs (129 to 433 atoms): 47 to 105 s each on one H100.", "PBEsol stresses of the perfect crystal, for its lattice, in the DFT code (2 atoms): 8 s on 16 vCPUs (AMD EPYC).", "PBEsol single point, with a search for lower electronic states, in the DFT code, 5 runs (129 to 161 atoms): 22 to 42 s each on one H100.", "RPBE stresses of the perfect crystal, for its lattice, in the DFT code (2 atoms): 8 s on 16 vCPUs (AMD EPYC).", "RPBE single point, with a search for lower electronic states, in the DFT code, 3 runs (161 atoms): 26 to 31 s each on one H100.", "r²SCAN single point, with a search for lower electronic states, in the DFT code, 6 runs (128 to 160 atoms): 233 to 694 s each on 16 vCPUs (AMD EPYC).", "PBEsol single point, with a search for lower electronic states, in the DFT code, 3 runs (128 to 160 atoms): 115 to 380 s each on 16 vCPUs (AMD EPYC, Intel Xeon).", "RPBE single point, with a search for lower electronic states, in the DFT code, 5 runs (128 to 160 atoms): 110 to 694 s each on 16 vCPUs (AMD EPYC, Intel Xeon).", "r²SCAN relaxation (129 atoms): 102 s on 8 vCPUs (AMD EPYC).", "r²SCAN relaxation (433 atoms): 24 s on one H100."]}